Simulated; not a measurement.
{"material": "P6₃/mcm Mn₅Ge₃(10-10) on P-4m2 AlInP₂(100) [zincblende (110)]", "family": "metals on semiconductors and insulators", "design": {"substrate": "AlInP2", "film": "Mn5Ge3", "fit": 1}, "method": "One abrupt interface between two stoichiometric slabs in vacuum, at 0 K, with the film strained to the substrate. Indices are on the axes of each space group's standard setting. Each crystal was relaxed beforehand in r²SCAN+rVV10 in VASP. The learned potential PET-MAD ranked its faces and endings, and with D3 chose the arrangement, and but for magnetic metals and some other magnets set the film's thinning and inner displacements and each slab's far face, which DFT holds as they are. r²SCAN+rVV10 in our DFT code (PAW, 480 eV, dipole correction) relaxed up to 6 Å on each side of the interface, and the same atoms of each slab alone, for up to three pairs of endings. The values are those of the pair with the highest work of separation less the cost of its two cuts, which is the potential's less what the bare slabs gain in DFT. Band edges are those of the unstrained bulk crystals in HSE06, plus any spin–orbit shift from r²SCAN in VASP, lined up by the atoms' potentials in each slab's middle, and followed to the interface along any field there.", "check_against_measurements": {"summary": "The barriers were compared with published measurements on 249 pairs, whatever face was measured and with a pair's two barriers related by its measured gap, and were 0.45 eV off for electrons and 0.53 for holes (root mean square), with the largest misses on wide gaps. Their differences between two substrates under one metal beat predicting none, though for electrons only narrowly without the gaps of over 5 eV, but those between two metals on one substrate didn't: they were 0.44 eV off against 0.38, though 70% of those measured at 0.2 eV or more had the right sign. The works were compared with those of 62 pairs, mostly from liquid drops on ceramics or glass and then raised by 28% (the median by which the solid metals' calculated surface energies exceed their liquids' measured surface tensions), and were 0.76 J/m² too high on average, most of all on nitrides, SiC and diamond, and their differences were worse than predicting none (1.04 against 0.54 J/m²). The dipole is unchecked. Where two metals' barriers were calculated to differ by 0.65 eV or more, the measured difference was typically a third of that, so a ranking of metals is the calculation's, and may not hold in real contacts. The 25 electron barriers that were calculated at 0.6 eV or less, with 1.5 eV or more for holes, were 0.5 eV too low on average. About a fifth of the library was added after this comparison: most of its magnets, ordered alloys and semimetals, every crystal of over 24 atoms, and those with Pr, Nd or a noble gas. Eleven electron barriers with those metals, seven of them Cr's, were then 0.77 eV off, or 0.43 without Cr on BN, which was 2.2 eV too low. Three more were stopped unfinished.", "properties": {"electron barrier": {"bar": "missed, with an error in a change of substrate of 0.63 eV, against a bar of 0.40 and 1.31 for predicting no change", "least_change_taken_as_resolved": "0.65 eV"}, "hole barrier": {"bar": "missed, with an error in a change of substrate of 0.80 eV, against a bar of 0.40 and 1.71 for predicting no change", "least_change_taken_as_resolved": "0.8 eV"}}, "failed": {"a barrier's change between two metals on one substrate": "an error of 0.44 eV, against a bar of 0.40 and 0.38 for predicting no change", "work of separation": "an error in a change of 1.04 J/m², against a bar of 0.45 and 0.54 for predicting no change"}}, "known_limit": "Against measurements of liquid metals on crystals with a gap, this method's works of separation did worse than predicting no change. They are those of ideal, clean faces, and can be many times the measured ones, above all on diamond, SiC and nitrides.", "warnings": ["r²SCAN often makes a magnetic metal's moments too large, as it may Mn₅Ge₃'s.", "Under this face, AlInP₂'s ordered cell has planes with unlike shares of In and Al, where a random alloy's are alike. So its bare levels and the values belong to this ordering and ending, and needn't be the alloy's.", "AlInP₂ is a small ordered cell, which stands for a crystal whose mixed atoms are usually disordered. Its gap and band edges may differ from a random one's by a few tenths of an eV.", "Nothing tests how far the two crystals would react in time, or whether this interface could be grown. Other faces, endings or oxygen contents can give very different values."], "caution": "Some of these results are doubtful; see the notes after them.", "substrate": {"formula": "AlInP2", "space_group": "P-4m2", "lattice_lengths_A": [4.0, 4.0, 5.688], "face": "(100)", "cells_in_the_ending": 1, "outer_planes_before_relaxing": "AlP, InP at 2.0 Å", "on_the_relaxed_bare_face": "each element's outermost atom lies at a depth of 0.0 Å for P, 0.7 Å for Al and 2.1 Å for In", "hse06_gap_eV": 2.19, "r2scan_rvv10_gap_without_spin_orbit_coupling_eV": 1.84, "spin_orbit_coupling_included": true, "bare_ionisation_energy_eV": 5.94, "bare_electron_affinity_eV": 3.76}, "film": {"formula": "Mn5Ge3", "space_group": "P6_3/mcm", "lattice_lengths_A": [7.166, 7.166, 4.981], "face": "(10-10)", "cells_in_the_ending": 1, "outer_planes_before_relaxing": "Ge₂, Mn₂ at 0.4 Å, Mn₂ at 1.0 Å, Mn₂Ge₂ at 2.5 Å", "on_the_relaxed_bare_face": "each element's outermost atom lies at a depth of 0.0 Å for Ge and 0.5 Å for Mn", "note": "The lattice lengths are the unstrained crystal's, and the bare levels the strained film's.", "bare_work_function_eV": 4.81}, "fit": "2 cells of Mn₅Ge₃(10-10) on 3 of AlInP₂(100), with [1-210] along [011], in 68.2 Å² and 124 atoms; the film is strained by −1.4% and −3.0% in the plane and +2.4% along its normal", "values": {"electron_barrier_eV": 1.19, "hole_barrier_eV": 1.0, "work_of_separation_J_per_m2": 1.24, "shortest_distance_across_A": 2.29, "interface_dipole_eV": -0.13}, "standard_errors": {}, "definitions": {"electron_barrier_eV": "The substrate's conduction edge less the Fermi level.", "hole_barrier_eV": "The Fermi level less the substrate's valence edge.", "work_of_separation_J_per_m2": "The energy to part the interface into two relaxed slabs, with the film still strained.", "shortest_distance_across_A": "The shortest distance between an atom of the substrate and one of the film.", "interface_dipole_eV": "How far joining raises the film's levels against the substrate's, from where a common vacuum level puts them."}, "search": ["the learned potential PET-MAD, with D3's dispersion, relaxed 32 placings of 2 pairs of endings, and has a work of separation of 1.85 J/m² for this one", "AlInP₂ ends, before relaxing and in one cell of its face, in AlP, InP at 2.0 Å", "Mn₅Ge₃ ends, before relaxing and in one cell of its face, in Ge₂, Mn₂ at 0.4 Å, Mn₂ at 1.0 Å, Mn₂Ge₂ at 2.5 Å", "AlInP₂'s indices are on its ordered cell's axes, and its (100) is the (110) face of its parent zincblende", "the potential has no spin, and was given V in place of Mn", "in the search, magnetic Mn₅Ge₃ kept its bulk's structure throughout"], "other_endings": ["in the same DFT with AlInP₂ ending in InP, AlP at 2.0 Å, which ranks 0.06 J/m² behind: electron barrier 0.80 eV, hole barrier 1.39 eV, dipole +0.42 eV and work of separation 1.18 J/m², with a bare ionisation energy of 5.77 eV for AlInP₂ and Mn–P nearest across (its joined cell's furthest atom, of In, moved 1.15 Å)"], "bonding": "shortest distance across 2.29 Å (Mn–P, the film's atom first); contacts within 1.17 times their covalent radii and 0.7 Å of both atoms' shortest: Mn–P 11.7 per nm² at 2.29–2.73 Å, Ge–Al 5.9 per nm² at 2.43–2.63 Å, Mn–Al 4.4 per nm² at 2.59–2.77 Å", "magnetism": ["bulk Mn₅Ge₃ is ferromagnetic, with 2.8 to 3.5 µB on Mn and 15.3 µB for each formula unit, which came lowest from 7 collinear starts in VASP's r²SCAN before it was relaxed, by 80 meV for each magnetic atom; longer and non-collinear orders weren't tried, and the real crystal's may differ", "in our DFT code's spheres, which differ from VASP's, its magnetic atoms nearest the interface have 2.4 to 3.6 µB on Mn, against 3.3 to 3.7 µB on Mn at the bare face; inside the slab they have 2.7 µB on Mn", "with spins started as in the bulk, the joined cell has 126.9 µB, and its parts 131.2"], "moments_of_the_structures_atoms_bohr_magnetons": [-0.0, -0.0, -0.0, -0.0, -0.0, -0.0, -0.0, -0.0, -0.0, -0.0, -0.0, -0.0, -0.0, -0.0, -0.0, -0.02, -0.02, -0.0, -0.03, -0.09, 0.0, 0.0, 0.0, 0.0, 0.0, 0.0, 0.0, 0.0, 0.0, 0.0, 0.0, 0.0, 0.0, 0.0, 0.0, 0.0, 0.01, 0.01, -0.01, -0.03, 0.0, 0.0, 0.0, -0.0, 0.0, 0.0, 0.0, -0.0, -0.0, 0.0, 0.0, -0.0, 0.0, 0.0, 0.0, 0.0, 0.0, 0.01, 0.02, -0.02, -0.17, -0.17, 3.35, 3.34, 3.59, 3.59, 3.47, 3.47, -0.17, -0.17, 3.36, 3.35, 2.68, 2.69, -0.16, -0.15, -0.16, -0.16, 2.7, 2.67, 3.29, 3.34, 3.51, 3.53, -0.16, -0.16, 3.65, 3.35, 2.44, 2.47, -0.12, -0.13, -0.17, -0.17, 3.35, 3.34, 3.59, 3.59, 3.47, 3.47, -0.17, -0.17, 3.35, 3.36, 2.68, 2.7, -0.15, -0.16, -0.16, -0.16, 2.66, 2.63, 3.34, 3.3, 3.51, 3.49, -0.15, -0.16, 3.28, 3.56, 3.13, 2.93, -0.12, -0.11], "structure": {"cell_A": [[4.0, 5.688, 0.0], [-7.999, 5.688, 0.0], [0.0, 0.0, 44.8]], "symbols": "In P Al P In P Al P In P Al P In P Al P In P Al P In P Al P In P Al P In P Al P In P Al P In P Al P In P Al P In P Al P In P Al P In P Al P In P Al P Ge Ge Mn Mn Mn Mn Mn Mn Ge Ge Mn Mn Mn Mn Ge Ge Ge Ge Mn Mn Mn Mn Mn Mn Ge Ge Mn Mn Mn Mn Ge Ge Ge Ge Mn Mn Mn Mn Mn Mn Ge Ge Mn Mn Mn Mn Ge Ge Ge Ge Mn Mn Mn Mn Mn Mn Ge Ge Mn Mn Mn Mn Ge Ge", "substrate_atoms": 60, "positions_from_the_learned_potential_A": [[-4.01, 5.27, 7.43], [-2.0, 9.63, 6.84], [-2.0, 8.51, 8.93], [-4.0, 7.22, 8.98], [-4.0, 5.67, 11.02], [-2.0, 9.79, 10.98], [-2.0, 8.53, 12.99], [-4.0, 7.24, 12.99], [-4.0, 5.69, 14.99], [-2.0, 9.83, 14.99], [-2.0, 8.53, 16.99], [-4.0, 7.24, 16.99], [-4.0, 5.69, 18.99], [-2.0, 9.83, 18.99], [-1.97, 8.5, 20.91], [-3.97, 7.25, 20.99], [-4.12, 6.17, 23.34], [-5.84, 4.28, 22.71], [-1.19, 9.01, 24.7], [-3.66, 9.35, 25.51], [-4.01, 10.95, 7.43], [1.99, 3.94, 6.84], [-6.0, 8.51, 8.93], [-0.0, 1.53, 8.98], [-4.0, 11.36, 11.02], [2.0, 4.11, 10.98], [-6.0, 8.53, 12.99], [0.0, 1.55, 12.99], [0.0, 0.0, 14.99], [2.0, 4.14, 14.99], [-6.0, 8.53, 16.99], [0.0, 1.55, 16.99], [0.0, 0.0, 18.99], [2.0, 4.14, 18.99], [-5.99, 8.49, 20.94], [-0.02, 1.54, 21.06], [-3.97, 11.31, 23.1], [2.01, 4.07, 22.93], [-5.74, 8.31, 24.79], [-0.17, 1.56, 25.22], [-0.01, 5.27, 7.43], [-2.0, 3.94, 6.84], [-2.0, 2.82, 8.93], [-0.0, 7.22, 8.98], [0.0, 5.67, 11.02], [-2.0, 4.11, 10.98], [-2.0, 2.84, 12.99], [0.0, 7.24, 12.99], [0.0, 5.69, 14.99], [-2.0, 4.14, 14.99], [-2.0, 2.84, 16.99], [0.0, 7.24, 16.99], [0.0, 5.69, 18.99], [-2.0, 4.14, 18.99], [-2.04, 2.84, 20.97], [-0.0, 7.17, 21.08], [-0.07, 5.49, 23.04], [-2.24, 4.21, 22.91], [-2.38, 2.56, 24.57], [0.24, 6.45, 25.46], [-0.14, 1.68, 37.96], [-3.72, 9.39, 37.96], [-3.93, 6.96, 37.56], [-5.93, 8.38, 37.56], [-6.45, 5.51, 36.98], [2.58, 5.56, 36.98], [0.03, 1.93, 35.45], [-3.9, 9.14, 35.45], [1.49, 4.0, 35.45], [-5.35, 7.07, 35.45], [2.58, 5.56, 33.91], [-6.45, 5.51, 33.91], [-3.93, 6.96, 33.33], [-5.93, 8.38, 33.33], [-3.72, 9.39, 32.94], [-0.14, 1.68, 32.94], [1.86, 4.53, 31.6], [-5.72, 6.55, 31.6], [-1.93, 9.8, 31.21], [-3.93, 11.23, 31.21], [-4.45, 8.36, 30.62], [0.58, 2.72, 30.62], [2.03, 4.78, 29.09], [-5.9, 6.3, 29.09], [-0.51, 1.16, 29.09], [-3.35, 9.92, 29.09], [0.58, 2.72, 27.55], [-4.45, 8.36, 27.55], [-1.93, 9.8, 26.97], [-3.93, 11.23, 26.97], [-5.72, 6.55, 26.58], [1.86, 4.53, 26.58], [-4.14, 4.53, 37.96], [0.28, 6.55, 37.96], [0.07, 4.12, 37.56], [-1.93, 5.54, 37.56], [-2.45, 2.67, 36.98], [-1.42, 8.41, 36.98], [-3.97, 4.78, 35.45], [0.1, 6.3, 35.45], [-2.51, 6.85, 35.45], [-1.35, 4.23, 35.45], [-1.42, 8.41, 33.91], [-2.45, 2.67, 33.91], [0.07, 4.12, 33.33], [-1.93, 5.54, 33.33], [0.28, 6.55, 32.94], [-4.14, 4.53, 32.94], [-2.14, 7.37, 31.6], [-1.72, 3.7, 31.6], [2.07, 6.96, 31.21], [0.07, 8.38, 31.21], [-0.45, 5.51, 30.62], [-3.42, 5.56, 30.62], [-1.97, 7.62, 29.09], [-1.9, 3.45, 29.09], [-4.51, 4.0, 29.09], [0.64, 7.07, 29.09], [-3.42, 5.56, 27.55], [-0.45, 5.51, 27.55], [2.07, 6.96, 26.97], [0.07, 8.38, 26.97], [-1.72, 3.7, 26.58], [-2.14, 7.37, 26.58]], "relaxed_positions_A": [[-4.01, 5.27, 7.43], [-2.0, 9.63, 6.84], [-2.0, 8.51, 8.93], [-4.0, 7.22, 8.98], [-4.0, 5.67, 11.02], [-2.0, 9.79, 10.98], [-2.0, 8.53, 12.99], [-4.0, 7.24, 12.99], [-4.0, 5.69, 14.99], [-2.0, 9.83, 14.99], [-2.0, 8.53, 16.99], [-4.0, 7.24, 16.99], [-4.0, 5.69, 18.99], [-2.0, 9.83, 18.99], [-1.98, 8.52, 20.96], [-3.97, 7.24, 21.02], [-4.07, 6.18, 23.44], [-5.82, 4.26, 22.86], [-1.55, 8.81, 24.84], [-3.88, 9.38, 25.69], [-4.01, 10.95, 7.43], [1.99, 3.94, 6.84], [-6.0, 8.51, 8.93], [-0.0, 1.53, 8.98], [-4.0, 11.36, 11.02], [2.0, 4.11, 10.98], [-6.0, 8.53, 12.99], [0.0, 1.55, 12.99], [0.0, 0.0, 14.99], [2.0, 4.14, 14.99], [-6.0, 8.53, 16.99], [0.0, 1.55, 16.99], [0.0, 0.0, 18.99], [2.0, 4.14, 18.99], [-5.99, 8.47, 20.93], [-0.03, 1.52, 21.06], [-4.0, 11.23, 23.04], [1.97, 4.01, 22.95], [-5.93, 8.26, 24.87], [-0.11, 1.42, 25.14], [-0.01, 5.27, 7.43], [-2.0, 3.94, 6.84], [-2.0, 2.82, 8.93], [-0.0, 7.22, 8.98], [0.0, 5.67, 11.02], [-2.0, 4.11, 10.98], [-2.0, 2.84, 12.99], [0.0, 7.24, 12.99], [0.0, 5.69, 14.99], [-2.0, 4.14, 14.99], [-2.0, 2.84, 16.99], [0.0, 7.24, 16.99], [0.0, 5.69, 18.99], [-2.0, 4.14, 18.99], [-2.03, 2.84, 20.97], [0.01, 7.19, 21.04], [-0.04, 5.52, 22.97], [-2.21, 4.28, 22.85], [-2.0, 2.74, 24.54], [0.15, 7.01, 25.09], [-0.35, 1.67, 38.0], [-3.93, 9.38, 38.0], [-4.14, 6.94, 37.61], [-6.14, 8.37, 37.61], [-6.65, 5.5, 37.03], [2.38, 5.55, 37.03], [-0.17, 1.92, 35.49], [-4.1, 9.13, 35.49], [1.28, 3.99, 35.49], [-5.56, 7.06, 35.49], [2.38, 5.55, 33.96], [-6.65, 5.5, 33.96], [-4.14, 6.94, 33.38], [-6.14, 8.37, 33.38], [-3.93, 9.38, 32.98], [-0.35, 1.67, 32.98], [1.64, 4.51, 31.65], [-5.92, 6.53, 31.65], [-2.14, 9.79, 31.26], [-4.14, 11.22, 31.24], [-4.65, 8.38, 30.72], [0.36, 2.66, 30.69], [1.75, 4.68, 29.13], [-6.06, 6.37, 29.14], [-0.73, 1.13, 29.11], [-3.58, 9.94, 29.18], [0.39, 2.67, 27.52], [-4.7, 8.3, 27.73], [-2.17, 9.74, 27.18], [-4.08, 11.27, 26.99], [-5.68, 6.32, 26.57], [1.69, 4.53, 26.58], [-4.35, 4.51, 38.0], [0.07, 6.53, 38.0], [-0.14, 4.1, 37.61], [-2.14, 5.52, 37.61], [-2.65, 2.65, 37.03], [-1.62, 8.39, 37.03], [-4.17, 4.76, 35.49], [-0.1, 6.28, 35.49], [-2.72, 6.83, 35.49], [-1.56, 4.21, 35.49], [-1.62, 8.39, 33.96], [-2.65, 2.65, 33.96], [-0.14, 4.1, 33.38], [-2.14, 5.52, 33.38], [0.07, 6.53, 32.98], [-4.35, 4.51, 32.98], [-2.36, 7.34, 31.65], [-1.92, 3.69, 31.66], [1.87, 6.95, 31.22], [-0.14, 8.35, 31.26], [-0.63, 5.53, 30.71], [-3.64, 5.5, 30.72], [-2.23, 7.52, 29.14], [-2.01, 3.49, 29.18], [-4.73, 3.93, 29.2], [0.48, 7.08, 29.15], [-3.61, 5.48, 27.76], [-0.59, 5.58, 27.56], [1.88, 6.97, 26.89], [-0.2, 8.34, 27.06], [-2.01, 3.86, 26.7], [-2.54, 7.25, 26.62]], "largest_force_eV_per_A": 0.072}, "notes_on_the_results": {"warnings": ["The joined cell has rearranged, moving an atom of P in AlInP₂ by 2.3 Å, and another search could end elsewhere."]}, "run_times": ["structure search with the learned potential PET-MAD and D3 (124 atoms): 289 s on 16 vCPUs (AMD EPYC).", "r²SCAN+rVV10 potentials and edges of a bulk crystal in our DFT code (4 atoms): 5 s on 16 vCPUs (AMD EPYC).", "HSE06 band edges of a bulk crystal in our DFT code (4 atoms): 7 s on 16 vCPUs (AMD EPYC).", "r²SCAN+rVV10 relaxation of a slab in our DFT code, 5 runs (60 to 124 atoms): 41 to 3,570 s each on 16 vCPUs (Intel Xeon).", "r²SCAN+rVV10 single point of a slab in our DFT code, 2 runs (124 atoms): 341 to 752 s each on 60 vCPUs (AMD EPYC, Intel Xeon).", "r²SCAN+rVV10 single point of a slab in our DFT code, 3 runs (60 to 64 atoms): 91 to 252 s each on 16 vCPUs (Intel Xeon)."]}